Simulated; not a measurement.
{"formula": "Ni6Ga5", "space_group": "C2/m", "property": "plasma frequency and Fermi velocity", "method": {"name": "r²SCAN", "program": "The DFT code and BoltzTraP2 26.3.1", "known_error": "In our tests on 28 metals, its plasma frequencies missed the measured ones by 13% in the median and were mostly too high, most of all in the magnets Fe and FeSn, at 1.7 and 2.6 times the measured."}, "notes": ["BoltzTraP2 interpolated the bands from 4891 irreducible k-points. The sums over the Fermi surface are at 300 K, without spin–orbit coupling. The plasma frequency is Drude's, unscreened. All electrons are taken to have one mean free path λ, which isn't calculated. Correlations that make electrons heavier are left out."], "values": {"plasma_frequency_eV": 2.98, "rms_fermi_velocity_1e5_m_per_s": 3.07, "resistivity_times_mean_free_path_1e-16_ohm_m2": 18.7, "lowest_plasma_frequency_eV": 2.86, "highest_plasma_frequency_eV": 3.18, "resistivity_times_mean_free_path_along_best_axis_1e-16_ohm_m2": 17.7, "resistivity_times_mean_free_path_along_worst_axis_1e-16_ohm_m2": 19.8}, "structure": {"cell": {"a": 9.843, "b": 7.764, "c": 7.467, "beta": 109.54}, "sites": [["Ni", "4e", 0.25, 0.25, 0], ["Ni", "4g", 0, 0.2416, 0], ["Ni", "4i", 0.0845, 0, 0.797], ["Ni", "4i", 0.372, 0, 0.491], ["Ni", "8j", 0.2111, 0.2573, 0.3252], ["Ga", "4i", 0.134, 0, 0.4945], ["Ga", "4i", 0.1655, 0, 0.1415], ["Ga", "4i", 0.3549, 0, 0.8868], ["Ga", "8j", 0.046, 0.303, 0.7044]], "relaxed_in": "r²SCAN", "starting_structure": "a guess, made by putting other elements into another crystal's structure, and relaxing or resizing it with learned potentials"}, "ground_state": {"method": "r²SCAN", "program": "dft", "energy_above_hull_meV_per_atom": 6, "magnetic_order": "none"}, "notes_on_the_results": {"notes": ["The plasma frequency is 3.18 eV along b, 2.90 at 11° from [101] and 2.86 at 5° from [10−1], with a root mean square of 2.98. On their own k-mesh, these sums have 0.44 states per eV and atom at the Fermi level.", "The resistivity times λ is 17.7 × 10⁻¹⁶ Ω m² along b, 18.7 at 9° from the normal to the ab plane and 19.8 at 9° from a, with a harmonic mean of 18.7."]}, "run_times": {"this_property": ["r²SCAN single point with band energies, 18 runs (22 atoms, 192 k-points): from 17 s (bands at 88 k-points) to 2.1 min (bands at 580 k-points) on 16 vCPUs, summing to 23 min.", "BoltzTraP2, band interpolation and Boltzmann transport, 4 runs (22 atoms, 9 bands): from 3 s (88 irreducible k-points) to 15 s (1,738 irreducible k-points) on 4 vCPUs, summing to 26 s.", "BoltzTraP2, band interpolation and Boltzmann transport (22 atoms, 9 bands, 4,891 irreducible k-points): 52 s on 32 vCPUs (Intel Xeon).", "Together these used 6.7 vCPU-hours."]}}